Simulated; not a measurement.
{"material": "C2/c LaNbO₄(110) on Cmcm BaZnOS(010)", "family": "junctions of semiconductors and insulators", "design": {"substrate": "BaZnOS", "film": "LaNbO4", "fit": 1}, "method": "One abrupt interface between two stoichiometric slabs in vacuum, at 0 K, with the film strained to the substrate. Indices are on the axes of each space group's standard setting. Each crystal was relaxed beforehand in r²SCAN+rVV10 in VASP. The learned potential PET-MAD ranked its faces and endings, and with D3 chose the arrangement, and but for magnetic metals and some other magnets set the film's thinning and inner displacements and each slab's far face, which DFT holds as they are. r²SCAN+rVV10 in our DFT code (PAW, 480 eV, dipole correction) relaxed up to 6 Å on each side of the interface, and the same atoms of each slab alone, for up to three pairs of endings. The values are those of the pair with the highest work of separation less the cost of its two cuts, which is the potential's less what the bare slabs gain in DFT. Band edges are those of the unstrained bulk crystals in HSE06, plus any spin–orbit shift from r²SCAN in VASP, lined up by the atoms' potentials in each slab's middle, and followed to the interface along any field there.", "check_against_measurements": {"summary": "The valence offsets were compared with published measurements on 103 pairs, whatever face was measured, and the conduction offsets on 40, many of them derived from measured gaps. They were 0.91 and 0.93 eV off (root mean square). Half of the valence offsets were within 0.38 eV, but 19 missed by over 1 eV, and the worst by 3.9 eV. Sorted afterwards, those with a face that is said to be made neutral by a partly filled plane, or with a warning of a field, did no better than predicting no change, and those with a gap of over 6 eV were about 1.2 eV off. The work and the dipole are unchecked. About a fifth of the library was added after this comparison: most of its magnets, ordered alloys and semimetals, every crystal of over 24 atoms, and those with Pr, Nd or a noble gas.", "properties": {"valence offset": {"bar": "missed, with a mean error in a change of 0.92 eV, against a bar of 0.35 and 1.76 for predicting no change", "least_change_taken_as_resolved": "0.95 eV"}, "conduction offset": {"bar": "missed, with a mean error in a change of 0.70 eV, against a bar of 0.35 and 1.42 for predicting no change", "least_change_taken_as_resolved": "0.95 eV"}}}, "known_limit": "Our DFT code often warns that a k-mesh, which is shifted off Γ, lacks the crystal's symmetry. For 107 bulk crystals with that warning, the HSE06 gaps were within 0.1 eV of VASP's. Its effect on the slabs is untested.", "warnings": ["Nothing tests how far the two crystals would react in time, or whether this interface could be grown. Other faces, endings or oxygen contents can give very different values."], "substrate": {"formula": "BaZnOS", "space_group": "Cmcm", "lattice_lengths_A": [3.932, 12.838, 6.094], "face": "(010)", "cells_in_the_ending": 1, "outer_planes_before_relaxing": "S, BaZn at 1.2 Å, O₂ at 2.5 Å", "on_the_relaxed_bare_face": "each element's outermost atom lies at a depth of 0.0 Å for S, 1.2 Å for Zn, 1.2 Å for Ba and 2.5 Å for O", "hse06_gap_eV": 3.38, "r2scan_rvv10_gap_without_spin_orbit_coupling_eV": 2.62, "spin_orbit_coupling_included": true, "bare_ionisation_energy_eV": 6.26, "bare_electron_affinity_eV": 2.88}, "film": {"formula": "LaNbO4", "space_group": "C2/c", "lattice_lengths_A": [7.321, 11.467, 5.193], "face": "(110)", "cells_in_the_ending": 1, "outer_planes_before_relaxing": "LaO, O at 0.5 Å, O at 0.8 Å, NbO at 1.4 Å", "on_the_relaxed_bare_face": "each element's outermost atom lies at a depth of 0.0 Å for O, 0.3 Å for La and 1.4 Å for Nb", "note": "The lattice lengths are the unstrained crystal's, and the bare levels the strained film's.", "hse06_gap_eV": 5.26, "r2scan_rvv10_gap_without_spin_orbit_coupling_eV": 4.21, "spin_orbit_coupling_included": true, "bare_ionisation_energy_eV": 5.82, "bare_electron_affinity_eV": 0.56}, "fit": "3 cells of LaNbO₄(110) on 4 of BaZnOS(010), with [1-14] along [20-1], in 95.9 Å² and 240 atoms; the film is strained by +1.4% and −4.7% in the plane and +1.5% along its normal", "values": {"valence_offset_eV": -0.51, "conduction_offset_eV": 1.37, "work_of_separation_J_per_m2": 0.7, "shortest_distance_across_A": 2.78, "interface_dipole_eV": -0.95, "alignment": "straddling (type I), with the lower conduction edge in BaZnOS and the higher valence edge in BaZnOS"}, "standard_errors": {}, "definitions": {"valence_offset_eV": "The film's valence edge less the substrate's.", "conduction_offset_eV": "The film's conduction edge less the substrate's.", "work_of_separation_J_per_m2": "The energy to part the interface into two relaxed slabs, with the film still strained.", "shortest_distance_across_A": "The shortest distance between an atom of the substrate and one of the film.", "interface_dipole_eV": "How far joining raises the film's levels against the substrate's, from where a common vacuum level puts them."}, "search": ["the learned potential PET-MAD, with D3's dispersion, relaxed 32 placings, and has a work of separation of 0.75 J/m² for this one", "BaZnOS ends, before relaxing and in one cell of its face, in S, BaZn at 1.2 Å, O₂ at 2.5 Å", "LaNbO₄ ends, before relaxing and in one cell of its face, in LaO, O at 0.5 Å, O at 0.8 Å, NbO at 1.4 Å"], "other_endings": [], "bonding": "shortest distance across 2.78 Å (O–Ba, the film's atom first); contacts within 1.17 times their covalent radii and 0.7 Å of both atoms' shortest: O–Ba 3.1 per nm² at 2.78–3.17 Å, La–S 4.2 per nm² at 2.84–3.32 Å", "structure": {"cell_A": [[7.864, 6.094, 0.0], [-7.864, 6.094, 0.0], [0.0, 0.0, 53.76]], "symbols": "S Ba Zn O O Zn Ba S S Ba Zn O O Zn Ba S S Ba Zn O O Zn Ba S S Ba Zn O O Zn Ba S S Ba Zn O O Zn Ba S S Ba Zn O O Zn Ba S S Ba Zn O O Zn Ba S S Ba Zn O O Zn Ba S S Ba Zn O O Zn Ba S S Ba Zn O O Zn Ba S S Ba Zn O O Zn Ba S S Ba Zn O O Zn Ba S La O O O Nb O O Nb O O O La La O O O Nb O O Nb O O O La La O O O Nb O O Nb O O O La La O O O Nb O O Nb O O O La La O O O Nb O O Nb O O O La La O O O Nb O O Nb O O O La La O O O Nb O O Nb O O O La La O O O Nb O O Nb O O O La La O O O Nb O O Nb O O O La La O O O Nb O O Nb O O O La La O O O Nb O O Nb O O O La La O O O Nb O O Nb O O O La", "substrate_atoms": 96, "positions_from_the_learned_potential_A": [[-1.97, 7.62, 7.43], [-1.96, 10.66, 8.59], [-3.93, 7.62, 8.59], [3.93, 3.07, 9.89], [-3.93, 6.06, 9.88], [-0.0, 10.66, 11.18], [-1.96, 7.62, 11.23], [-1.97, 10.67, 12.37], [-3.93, 7.62, 13.82], [3.93, 4.57, 14.93], [-1.97, 7.62, 15.04], [-1.97, 9.14, 16.31], [-1.97, 6.09, 16.31], [5.9, 4.57, 17.57], [-0.0, 7.62, 17.68], [3.93, 4.57, 18.79], [-1.99, 7.61, 20.22], [5.9, 4.59, 21.3], [-3.94, 7.63, 21.48], [-3.84, 9.1, 22.79], [-4.01, 6.15, 22.75], [-0.05, 10.66, 23.93], [-1.88, 7.67, 24.15], [-1.94, 10.64, 25.27], [1.96, 1.52, 7.43], [1.97, 4.57, 8.59], [-0.0, 1.52, 8.59], [-0.0, 3.07, 9.89], [-0.0, 12.15, 9.88], [3.93, 4.57, 11.18], [-5.89, 7.62, 11.23], [1.97, 4.57, 12.37], [0.0, 1.52, 13.82], [0.0, 4.57, 14.93], [-5.9, 7.62, 15.04], [1.97, 3.05, 16.31], [-5.9, 6.09, 16.31], [1.97, 4.57, 17.57], [-3.93, 7.62, 17.68], [0.0, 4.57, 18.79], [1.96, 1.53, 20.24], [1.99, 4.55, 21.33], [0.0, 1.52, 21.5], [0.05, 3.02, 22.75], [-0.05, 0.05, 22.79], [4.02, 4.57, 23.95], [-5.87, 7.59, 24.28], [1.98, 4.62, 25.01], [1.96, 7.62, 7.43], [1.97, 10.66, 8.59], [-0.0, 7.62, 8.59], [-0.0, 9.17, 9.89], [-0.0, 6.06, 9.88], [-3.93, 4.57, 11.18], [1.97, 7.62, 11.23], [-5.9, 4.57, 12.37], [0.0, 7.62, 13.82], [0.0, 10.67, 14.93], [1.97, 7.62, 15.04], [1.97, 9.14, 16.31], [1.97, 6.09, 16.31], [1.97, 10.67, 17.57], [3.93, 7.62, 17.68], [0.0, 10.67, 18.79], [1.97, 7.61, 20.25], [-5.92, 4.61, 21.31], [-0.03, 7.63, 21.39], [-0.06, 9.11, 22.72], [0.01, 6.15, 22.7], [-4.0, 4.57, 23.88], [1.94, 7.64, 23.99], [1.94, 10.57, 25.08], [-1.97, 1.52, 7.43], [-1.96, 4.57, 8.59], [3.93, 7.62, 8.59], [-3.94, 3.07, 9.89], [3.93, 6.06, 9.88], [-0.0, 4.57, 11.18], [-1.96, 1.53, 11.23], [-1.97, 4.57, 12.37], [3.93, 7.62, 13.82], [-3.93, 4.57, 14.93], [-1.97, 1.52, 15.04], [-1.97, 3.05, 16.31], [5.9, 6.09, 16.31], [-1.97, 4.57, 17.57], [-0.0, 1.52, 17.68], [-3.93, 4.57, 18.79], [-1.94, 1.54, 20.22], [-1.97, 4.56, 21.34], [3.98, 7.61, 21.43], [3.88, 9.1, 22.71], [4.01, 6.14, 22.75], [0.03, 4.58, 23.88], [5.81, 7.56, 24.28], [-1.99, 4.55, 24.9], [-6.08, 5.62, 46.03], [-2.41, 3.83, 46.33], [0.81, 1.64, 45.69], [5.99, 7.19, 45.35], [1.93, 2.99, 44.99], [-4.67, 4.31, 44.72], [0.58, 11.71, 44.09], [-0.67, 0.93, 43.89], [-2.2, 2.83, 43.42], [0.43, 2.17, 42.99], [6.08, 6.34, 42.57], [2.08, 10.45, 42.49], [2.15, 1.81, 41.2], [-7.09, 5.93, 41.14], [-4.12, 4.0, 40.67], [-1.46, 3.38, 40.35], [-0.37, 11.39, 39.83], [6.25, 6.65, 39.61], [0.93, 1.84, 39.04], [-0.31, 3.19, 38.82], [0.78, 11.2, 38.3], [-4.43, 4.48, 37.99], [-1.45, 2.56, 37.51], [-5.45, 6.68, 37.45], [-0.14, 10.21, 36.14], [1.1, 2.14, 36.08], [6.7, 6.31, 35.6], [-6.37, 5.69, 35.28], [-0.03, 1.5, 34.76], [-1.28, 2.86, 34.55], [-3.98, 4.15, 33.97], [-5.22, 5.5, 33.76], [1.12, 1.32, 33.24], [6.39, 6.79, 32.92], [1.51, 10.96, 32.44], [-2.49, 2.89, 32.35], [0.2, 0.36, 31.07], [-3.76, 4.45, 30.96], [-0.72, 2.56, 30.66], [1.86, 1.85, 30.16], [0.35, 3.79, 29.7], [-6.16, 5.21, 29.45], [6.91, 6.52, 28.82], [5.57, 7.83, 28.54], [1.57, 3.57, 28.26], [-1.12, 3.08, 27.98], [-5.87, 7.1, 27.05], [0.42, 11.21, 27.5], [4.4, 5.62, 46.03], [0.21, 9.93, 46.33], [3.43, 7.73, 45.69], [0.75, 7.19, 45.35], [-3.32, 2.99, 44.99], [-2.05, 10.4, 44.72], [3.2, 5.61, 44.09], [1.95, 7.02, 43.89], [0.42, 8.93, 43.42], [3.05, 8.27, 42.99], [0.84, 6.34, 42.57], [4.7, 4.35, 42.49], [4.77, 7.9, 41.2], [3.39, 5.93, 41.14], [-1.5, 10.1, 40.67], [1.16, 9.47, 40.35], [2.25, 5.29, 39.83], [1.01, 6.65, 39.61], [3.55, 7.94, 39.04], [2.31, 9.29, 38.82], [3.4, 5.11, 38.3], [-1.8, 10.58, 37.99], [1.17, 8.66, 37.51], [5.03, 6.68, 37.45], [2.48, 4.12, 36.14], [3.73, 8.23, 36.08], [1.46, 6.31, 35.6], [4.11, 5.69, 35.28], [2.59, 7.6, 34.76], [1.35, 8.95, 34.55], [-1.36, 10.24, 33.97], [5.27, 5.5, 33.76], [3.74, 7.42, 33.24], [1.15, 6.79, 32.92], [4.13, 4.87, 32.44], [0.14, 8.98, 32.37], [2.83, 6.44, 31.08], [-1.11, 10.54, 31.0], [1.91, 8.64, 30.68], [4.53, 7.91, 30.15], [2.91, 9.88, 29.68], [4.41, 5.2, 29.51], [1.69, 6.49, 28.82], [0.3, 7.76, 28.54], [-3.74, 3.56, 28.24], [1.46, 9.11, 27.98], [4.72, 7.12, 27.03], [3.21, 5.17, 27.54], [-0.84, 5.62, 46.03], [2.83, 3.83, 46.33], [-1.82, 7.73, 45.69], [-4.49, 7.19, 45.35], [-0.69, 9.08, 44.99], [0.57, 4.31, 44.72], [-2.04, 5.61, 44.09], [-3.29, 7.02, 43.89], [3.04, 2.83, 43.42], [-2.19, 8.27, 42.99], [-4.41, 6.34, 42.57], [-0.54, 4.35, 42.49], [-0.47, 7.9, 41.2], [-1.85, 5.93, 41.14], [1.12, 4.0, 40.67], [3.78, 3.38, 40.35], [-2.99, 5.29, 39.83], [-4.23, 6.65, 39.61], [-1.69, 7.94, 39.04], [-2.93, 9.29, 38.82], [-1.84, 5.11, 38.3], [0.82, 4.48, 37.99], [-4.07, 8.66, 37.51], [-0.21, 6.68, 37.45], [-2.76, 4.12, 36.14], [-1.52, 8.23, 36.08], [-3.78, 6.31, 35.6], [-1.13, 5.69, 35.28], [-2.66, 7.6, 34.76], [-3.9, 8.95, 34.55], [1.27, 4.15, 33.97], [0.02, 5.5, 33.76], [-1.51, 7.42, 33.24], [-4.09, 6.79, 32.92], [-1.11, 4.87, 32.44], [2.75, 2.89, 32.37], [-2.43, 6.45, 31.1], [1.5, 4.46, 31.0], [-3.34, 8.64, 30.71], [-0.74, 7.92, 30.17], [-2.27, 9.85, 29.73], [-0.82, 5.26, 29.5], [-3.67, 6.52, 28.88], [-5.0, 7.83, 28.51], [-1.09, 9.62, 28.27], [-3.75, 9.11, 27.94], [-0.6, 7.06, 27.07], [-2.19, 5.2, 27.63]], "relaxed_positions_A": [[-1.97, 7.62, 7.43], [-1.96, 10.66, 8.59], [-3.93, 7.62, 8.59], [3.93, 3.07, 9.89], [-3.93, 6.06, 9.88], [-0.0, 10.66, 11.18], [-1.96, 7.62, 11.23], [-1.97, 10.67, 12.37], [-3.93, 7.62, 13.82], [3.93, 4.57, 14.93], [-1.97, 7.62, 15.04], [-1.97, 9.14, 16.31], [-1.97, 6.09, 16.31], [5.9, 4.57, 17.57], [0.0, 7.62, 17.68], [3.93, 4.57, 18.79], [-1.99, 7.61, 20.21], [5.9, 4.59, 21.32], [-3.94, 7.64, 21.49], [-3.83, 9.12, 22.77], [-4.0, 6.16, 22.75], [-0.05, 10.67, 23.93], [-1.87, 7.67, 24.21], [-1.92, 10.66, 25.26], [1.96, 1.52, 7.43], [1.97, 4.57, 8.59], [-0.0, 1.52, 8.59], [-0.0, 3.07, 9.89], [-0.0, 12.15, 9.88], [3.93, 4.57, 11.18], [-5.89, 7.62, 11.23], [1.97, 4.57, 12.37], [0.0, 1.52, 13.82], [0.0, 4.57, 14.93], [-5.9, 7.62, 15.04], [1.97, 3.05, 16.31], [-5.9, 6.09, 16.31], [1.97, 4.57, 17.57], [-3.93, 7.62, 17.68], [0.0, 4.57, 18.79], [1.97, 1.54, 20.24], [1.99, 4.55, 21.36], [-0.0, 1.53, 21.5], [0.05, 3.04, 22.72], [-0.04, 0.06, 22.79], [4.03, 4.58, 23.95], [-5.88, 7.6, 24.29], [1.99, 4.62, 25.0], [1.96, 7.62, 7.43], [1.97, 10.66, 8.59], [-0.0, 7.62, 8.59], [-0.0, 9.17, 9.89], [-0.0, 6.06, 9.88], [-3.93, 4.57, 11.18], [1.97, 7.62, 11.23], [-5.9, 4.57, 12.37], [0.0, 7.62, 13.82], [0.0, 10.67, 14.93], [1.97, 7.62, 15.04], [1.97, 9.14, 16.31], [1.97, 6.09, 16.31], [1.97, 10.67, 17.57], [3.93, 7.62, 17.68], [0.0, 10.67, 18.79], [1.97, 7.61, 20.25], [-5.92, 4.61, 21.33], [-0.03, 7.63, 21.4], [-0.06, 9.12, 22.7], [0.01, 6.17, 22.72], [-4.01, 4.58, 23.88], [1.95, 7.64, 24.0], [1.94, 10.56, 25.05], [-1.97, 1.52, 7.43], [-1.96, 4.57, 8.59], [3.93, 7.62, 8.59], [-3.94, 3.07, 9.89], [3.93, 6.06, 9.88], [-0.0, 4.57, 11.18], [-1.96, 1.53, 11.23], [-1.97, 4.57, 12.37], [3.93, 7.62, 13.82], [-3.93, 4.57, 14.93], [-1.97, 1.52, 15.04], [-1.97, 3.05, 16.31], [5.9, 6.09, 16.31], [-1.97, 4.57, 17.57], [0.0, 1.52, 17.68], [-3.93, 4.57, 18.79], [-1.94, 1.54, 20.21], [-1.97, 4.57, 21.36], [3.98, 7.62, 21.43], [3.88, 9.11, 22.69], [4.01, 6.15, 22.75], [0.03, 4.59, 23.89], [5.8, 7.57, 24.3], [-1.99, 4.55, 24.89], [-6.08, 5.62, 46.05], [-2.41, 3.83, 46.35], [0.81, 1.64, 45.7], [6.0, 7.19, 45.36], [1.93, 2.99, 45.0], [-4.67, 4.31, 44.74], [0.58, 11.71, 44.11], [-0.67, 0.92, 43.91], [-2.2, 2.83, 43.43], [0.43, 2.17, 43.0], [6.08, 6.34, 42.59], [2.08, 10.44, 42.5], [2.15, 1.81, 41.22], [-7.09, 5.93, 41.16], [-4.12, 4.0, 40.68], [-1.46, 3.38, 40.36], [-0.36, 11.39, 39.84], [6.26, 6.65, 39.63], [0.93, 1.84, 39.05], [-0.31, 3.19, 38.84], [0.79, 11.2, 38.32], [-4.42, 4.48, 38.0], [-1.44, 2.56, 37.52], [-5.45, 6.68, 37.46], [-0.13, 10.21, 36.15], [1.11, 2.14, 36.09], [6.7, 6.31, 35.62], [-6.37, 5.69, 35.3], [-0.03, 1.5, 34.78], [-1.27, 2.86, 34.56], [-3.97, 4.15, 33.99], [-5.21, 5.5, 33.77], [1.12, 1.32, 33.25], [6.4, 6.79, 32.94], [1.51, 10.96, 32.45], [-2.49, 2.89, 32.37], [0.2, 0.35, 31.09], [-3.75, 4.45, 30.95], [-0.74, 2.55, 30.65], [1.85, 1.85, 30.15], [0.36, 3.77, 29.71], [-6.14, 5.21, 29.45], [6.9, 6.5, 28.8], [5.56, 7.82, 28.53], [1.56, 3.56, 28.25], [-1.12, 3.07, 27.98], [-5.87, 7.11, 27.02], [0.44, 11.18, 27.52], [4.4, 5.62, 46.05], [0.21, 9.93, 46.35], [3.43, 7.73, 45.7], [0.76, 7.19, 45.36], [-3.31, 2.99, 45.0], [-2.05, 10.4, 44.74], [3.21, 5.61, 44.11], [1.95, 7.02, 43.91], [0.43, 8.93, 43.43], [3.06, 8.27, 43.0], [0.84, 6.34, 42.59], [4.7, 4.35, 42.5], [4.78, 7.9, 41.22], [3.4, 5.93, 41.16], [-1.49, 10.1, 40.68], [1.16, 9.47, 40.36], [2.26, 5.29, 39.84], [1.02, 6.65, 39.63], [3.56, 7.94, 39.05], [2.31, 9.29, 38.84], [3.41, 5.11, 38.32], [-1.8, 10.58, 38.0], [1.18, 8.66, 37.52], [5.04, 6.68, 37.46], [2.49, 4.12, 36.15], [3.73, 8.23, 36.09], [1.46, 6.31, 35.62], [4.12, 5.69, 35.3], [2.59, 7.6, 34.78], [1.35, 8.95, 34.56], [-1.35, 10.24, 33.99], [5.27, 5.5, 33.77], [3.74, 7.42, 33.25], [1.16, 6.79, 32.94], [4.13, 4.87, 32.45], [0.15, 8.98, 32.39], [2.83, 6.44, 31.1], [-1.12, 10.54, 31.0], [1.9, 8.63, 30.67], [4.51, 7.92, 30.13], [2.93, 9.86, 29.68], [4.43, 5.21, 29.51], [1.68, 6.48, 28.81], [0.29, 7.75, 28.54], [-3.75, 3.54, 28.22], [1.46, 9.09, 27.99], [4.72, 7.12, 27.01], [3.2, 5.16, 27.56], [-0.84, 5.62, 46.05], [2.83, 3.83, 46.35], [-1.81, 7.73, 45.7], [-4.49, 7.19, 45.36], [-0.69, 9.08, 45.0], [0.57, 4.31, 44.74], [-2.04, 5.61, 44.11], [-3.29, 7.02, 43.91], [3.05, 2.83, 43.43], [-2.19, 8.27, 43.0], [-4.4, 6.34, 42.59], [-0.54, 4.35, 42.5], [-0.47, 7.9, 41.22], [-1.85, 5.93, 41.16], [1.13, 4.0, 40.68], [3.78, 3.38, 40.36], [-2.99, 5.29, 39.84], [-4.23, 6.65, 39.63], [-1.69, 7.94, 39.05], [-2.93, 9.29, 38.84], [-1.84, 5.11, 38.32], [0.82, 4.48, 38.0], [-4.06, 8.66, 37.52], [-0.2, 6.68, 37.46], [-2.75, 4.12, 36.15], [-1.51, 8.23, 36.09], [-3.78, 6.31, 35.62], [-1.13, 5.69, 35.3], [-2.65, 7.6, 34.78], [-3.89, 8.95, 34.56], [1.27, 4.15, 33.99], [0.03, 5.5, 33.77], [-1.5, 7.42, 33.25], [-4.09, 6.79, 32.94], [-1.11, 4.87, 32.45], [2.76, 2.89, 32.39], [-2.43, 6.44, 31.12], [1.5, 4.46, 31.0], [-3.36, 8.63, 30.68], [-0.75, 7.92, 30.17], [-2.27, 9.84, 29.73], [-0.8, 5.26, 29.51], [-3.66, 6.51, 28.85], [-5.0, 7.83, 28.51], [-1.1, 9.6, 28.26], [-3.76, 9.11, 27.94], [-0.6, 7.06, 27.05], [-2.17, 5.18, 27.66]], "largest_force_eV_per_A": 0.009}, "run_times": ["structure search with the learned potential PET-MAD and D3 (240 atoms): 404 s on 16 vCPUs (Intel Xeon).", "r²SCAN+rVV10 potentials and edges of a bulk crystal in our DFT code, 2 runs (8 to 12 atoms): 7 s each on 16 vCPUs (AMD EPYC, Intel Xeon).", "HSE06 band edges of a bulk crystal in our DFT code, 2 runs (8 to 12 atoms): 10 to 18 s each on 16 vCPUs (AMD EPYC, Intel Xeon).", "r²SCAN+rVV10 relaxation of a slab in our DFT code, 3 runs (96 to 240 atoms): 68 to 1,192 s each on 16 vCPUs (AMD EPYC, Intel Xeon).", "r²SCAN+rVV10 single point of a slab in our DFT code, 3 runs (96 to 240 atoms): 59 to 354 s each on 16 vCPUs (Intel Xeon)."]}